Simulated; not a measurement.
{"formula": "FrEuMnSe3", "space_group": "Cmcm", "property": "orbital make-up of the electronic states", "method": {"name": "r²SCAN+rVV10, with Löwdin's projections of the states", "program": "our DFT code", "known_error": "In our tests on 61 crystals, our DFT code and VASP agreed within 0.05 eV on a centre and 1 point on a share nine times in ten, but another choice of orbitals often changes a share by 10 to 60% of itself, and typically moves a centre by 0.1 eV, or by 0.3 for an early metal's d and 0.7 for a metal's p."}, "notes": ["Our DFT code projects the states on free atoms' orbitals, made orthogonal by Löwdin's method, and our own script averages over energy, so counts and shares are approximate.", "A shell's centre is the mean energy of the middle 80% of its filled states, over all its element's atoms, and its marks are the means around their 10% and 90% points. Its count includes its share of the bonds, so a formally empty shell has one too.", "Energies are from the Fermi level, and states are counted down to −12 eV, or −17 for Eu 5d and Se 4p. A shell may have gaps between its marks, so its centre is a mean and needn't be a level. Weight in a distant band can pull a mark far out, and the centre too.", "Densities of states are of both spins, and are converged to about 5%, except beside narrow peaks and in dips. Those at the Fermi level are averaged over about 0.1 eV, so beside a steep edge they take in its tail.", "The empty d shell of Fr isn't projected on, though those of Ca, Sr and Ba are. So the other atoms' figures take in part of that weight, and can read up to about a fifth higher than they would beside one of those three.", "The rest of the states lies in shells that aren't named, such as most elements' outer s, or in no orbital, as between the atoms. Most metals' empty p shells aren't projected on, so their neighbours' counts and shares take in part of that weight.", "The d shell of Eu is wide enough to take in part of the neighbours' states, so its weight in the filled states and at the Fermi level can be too high.", "These states are calculated without spin–orbit coupling, which would split Eu 4f and Se 4p.", "The remaining notes are on the crystal's structure and ground state.", "Nearly all the compounds of Fr from which the hull is built are copies of like elements' compounds, so a missing competing phase is likelier than usual.", "r²SCAN puts Eu's filled 4f levels too high, which narrows the gap of a compound of divalent Eu or closes it, and its volume can be 5% too small.", "Without a U, r²SCAN+rVV10 can turn an insulating sulfide or selenide with moments into a metal, as r²SCAN did GaV₄S₈ in our tests, though most such metals had no gap in HSE06 either.", "r²SCAN+rVV10 can give a metal moments that are too large, or that the real one lacks, and can choose the wrong order."], "caution": "The crystal's structure or ground state is in some doubt; see the notes after the results.", "values": {"filled_shells": {"Eu 5d": {"electrons_per_atom": 1.8, "centre_eV": null, "lower_mark_eV": null, "upper_mark_eV": -1.2}, "Eu 4f": {"electrons_per_atom": 6.6, "centre_eV": -0.71, "lower_mark_eV": -1.1, "upper_mark_eV": -0.3}, "Mn 3d": {"electrons_per_atom": 5.3, "centre_eV": -2.96, "lower_mark_eV": -3.9, "upper_mark_eV": -1.0}, "Se 4p": {"electrons_per_atom": 4.8, "centre_eV": -2.1, "lower_mark_eV": -3.7, "upper_mark_eV": -0.8}}, "states_at_the_fermi_level_per_eV_per_atom": 0.6, "mean_states_per_eV_per_atom_in_ranges_from_the_fermi_level": {"−1.5 to 0 eV": 1.3, "−0.3 to 0 eV": 0.69, "0 to 0.3 eV": 0.49, "0 to 1.5 eV": 0.11}, "shares_at_the_fermi_level_percent": {"Eu 4f": 53, "Se 4p": 37, "Mn 3d": 7, "Eu 5d": 2, "the rest": 2}, "states_at_the_fermi_level_per_eV_per_atom_of_its_element": {"Eu 5d": 0.056, "Eu 4f": 1.89, "Mn 3d": 0.24, "Se 4p": 0.44}}, "structure": {"cell": {"a": 4.279, "b": 15.911, "c": 11.41}, "sites": [["Fr", "4c", 0, 0.2637, 0.25], ["Eu", "4a", 0, 0, 0], ["Mn", "4c", 0, 0.5437, 0.25], ["Se", "4c", 0, 0.954, 0.25], ["Se", "8f", 0, 0.38, 0.5629]], "relaxed_in": "r²SCAN+rVV10", "starting_structure": "a guess, made by putting other elements into another crystal's structure, with its cell estimated from like compounds, by learned potentials and a fit to DFT's volumes"}, "ground_state": {"method": "r²SCAN+rVV10", "program": "our DFT code", "energy_above_hull_meV_per_atom": 27, "magnetic_order": "ferromagnetic", "kind_of_order_is_decided_in_this_method": false}, "notes_on_the_results": {"notes": ["Part of Eu 5d lies far down, among the s bands, which pull its lower mark down to −12.3 eV, and can pull its centre too, which comes out at −3.85 eV, so neither is given as a value.", "Within 1.5 eV of the Fermi level the density of states, per eV and atom and averaged over about 0.1 eV, is highest (2.44) at −0.55 eV. It stays above half of that from −1.28 to −0.43 eV. Unaveraged, it is under 0.002, as in a gap or a very light band, from about +0.53 to +1.48 eV.", "The remaining notes are on the crystal's structure and ground state.", "The magnetic order is undecided, since the lowest states are too close to rank with confidence."]}, "run_times": {"this_property": ["Our DFT code, r²SCAN+rVV10 single point with density of states (12 atoms, 243 k-points, 1,536-point k-mesh for the density of states, spin-polarised): 3.4 min on 16 vCPUs (AMD EPYC)."]}}